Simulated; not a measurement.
{"property": "local vibrational modes of a defect", "host": "SiGe, ordered as zinc blende (the real alloy is random)", "formula": "SiGe", "defect": "P on a site of Ge paired with an interstitial O", "symbol": "P_Ge–O_i", "charge": "+1", "space_group_of_the_host": "F-43m", "series": ["Local modes of an interstitial O paired with another defect, in SiGe, ordered as zinc blende (the real alloy is random)", "Local modes of P_Ge–O_i in SiGe, ordered as zinc blende (the real alloy is random), by charge", "Local modes of P_Ge–O_i(+1) across hosts"], "method": "Every value is calculated by DFT, and not measured, in the plane-wave PAW program VASP 6.6.1, and is in the meta-GGA r²SCAN unless it's under another method's name. The cell has 64 sites, on the lattice of r²SCAN in our DFT code, with a shifted 2×2×2 k-mesh, a cutoff of 500 eV and the PAW files Ge_d, O_GW_new, P_GW and Si. Its charge has a uniform background, and its forces no correction for that. Each run began with a rough one in PBEsol, from neutral atoms, whose mismatch in charge can set off a BRMIX warning there. The form and spin that it starts from were the lowest at this charge in HSE06, in a search of many sites, shapes and spins in our DFT code, on an earlier build, in which this charge is stable for some Fermi levels. That leaves out states whose carrier spreads into the host's bands. Such a search misses a lower form in about 4% of cases. r²SCAN relaxed that start, and moved each light atom (O#2 and P#1) by ±0.02 Å along three axes. The other force constants began as the perfect supercell's in r²SCAN, with guessed springs for new bonds. Those that a local mode needs were then calculated, by further moves along it, until at least 95% of it lay along calculated moves. That analysis is by our own code. To compare methods, r²SCAN, the screened hybrid HSE06 and the GGAs PBEsol and RPBE were each set to relax the defect in a cell of 64 sites with one k-point, and to move it there along the highest of those modes, up to three (only the highest of a degenerate set), allowing for a small change in their shape. All keep that one lattice. Each method's own would change its values. There is no dispersion term, spin–orbit coupling, temperature or zero-point expansion of the lattice.", "lab_check": "For modes of heavier atoms, r²SCAN passed a check against 45 measured lines in semiconductors, with none in an oxide. It found no mode for one. Its harmonic values of the rest were 2.0% off on average and 9% at worst, and its changes between defects in one host were 8% off, with the right sign in 269 of the 270 that were over 3%. HSE06 was about 2% off, and PBEsol and RPBE 3 to 4% too low. Over both H and heavier atoms, 45 isotope shifts were 4.6% off. Most of the measured lines were read in abstracts, reviews and tables, and no mode in a gap of the host's bands was among them.", "known_error": "No larger cell was tried in this host. In silicon, a cell of this size with this k-mesh mostly gave wavenumbers up to 3% lower than one of 216 sites, and another structure for H beside Pt or Ag. Harder PAW files at 950 eV changed 115 defects' modes by 0.5% on average and 7% at most. Moving every atom changed three defects' by at most 0.2%. A mode near a band's edge can count as local in one cell and not in another, and one can be missed if it's weakly localised, above all in a gap, or if it lies mostly on a displaced neighbour. Under 1,000 cm⁻¹ HSE06's values, which come from its forces, are now and then rough. ", "definitions": "A local mode here lies outside the perfect crystal's phonon bands (over 1% above their top, or in a gap and 2.5% clear of them), and has at least 30% of its kinetic energy on the light atoms and their neighbours. The defect's other atoms may have modes of their own, which are given apart, and only where they were calculated and lie over 2% above the bands. The point group is that of the atoms within about 3 Å of the defect, to 0.05 Å. Modes that it makes degenerate are given as one, at their mean, since the cell's shape and its k-points can split them, and can lower the point group too. Wavenumbers are harmonic unless they're called anharmonic, and are for each element's commonest isotope. Whether a mode shows in infrared absorption or Raman scattering isn't calculated. A light atom's force constants and own wavenumbers are with every other atom held, along its three principal axes, and aren't lines of a spectrum. Its quartiles are those of the wavenumbers among which its kinetic energy along that axis is shared once all atoms move. Inside the host's bands these are rough, since they rest mostly on the perfect crystal's force constants, and are no sharp lines. A small v is a vacancy.", "notes": ["The perfect host's force constants were calculated with the PAW file Ge_d_GW in place of Ge_d."], "structure_in_r²SCAN": {"shape": "One P lies on a 4-fold site of Ge, with 4 Si at 2.29 to 2.37 Å and 1 O at 2.78 Å. One O lies between the sites, with 1 Si at 1.60 Å and 1 Ge at 1.80 Å. Those two atoms are 2.78 Å apart. Of the host's other atoms, these have drawn apart: Si–Ge from 2.40 to 3.22 Å.", "point_group": "Cs", "atoms_Å": {"P#1": "0.000 0.000 0.000", "O#2": "0.125 -1.973 -1.957", "Si#3": "1.419 -1.300 -1.298", "Ge#4": "-0.369 -3.193 -3.191", "Si#5": "1.337 1.315 1.316", "Si#6": "-1.393 1.205 -1.493", "Si#7": "-1.393 -1.494 1.204", "Ge#8": "2.722 2.637 -0.153", "Ge#9": "2.735 -2.897 -0.104", "Ge#10": "2.732 -0.106 -2.898", "Si#11": "1.359 -4.346 -4.346", "Ge#12": "2.723 -0.153 2.638"}, "largest_force_left_eV/Å": 0.005}, "electrons_in_r²SCAN": {"net_spin_μB": 0, "least_gap_within_one_spin_at_the_k_point_eV": 1.24, "energies_of_other_net_spins_above_it_unrelaxed_with_64_sites_and_one_k_point_eV": {"2 μB": 1.3}}, "top_of_the_host's_phonon_bands_in_r²SCAN": "416 cm⁻¹, from the force constants of a perfect cell of 216 sites.", "local_modes": [{"r²SCAN_wavenumber_cm⁻¹": 1031, "degeneracy": 1, "lies": "148% above the host's phonon bands", "motion": "It mainly stretches Si#3–O#2.", "shares_of_its_kinetic_energy": {"O#2": 0.76, "Si#3": 0.23}, "moves_for_a_longest_of_1": {"O#2": "-0.67 -0.53 -0.52", "Si#3": "0.34 0.17 0.17"}, "changes_of_bonds_with_those_moves": {"O#2–Si#3": 1.4, "O#2–Ge#4": -0.95, "P#1–O#2": 0.73}, "direction_of_O#2's_move": "7° from a ⟨111⟩ direction", "isotopes_in_r²SCAN": [{"change": "¹⁸O in place of ¹⁶O at O#2", "wavenumber_cm⁻¹": 987, "shift_cm⁻¹": -44.3}, {"change": "³⁰Si in place of ²⁸Si at Si#3", "wavenumber_cm⁻¹": 1023, "shift_cm⁻¹": -7.9}], "by_method_with_64_sites_and_one_k_point_cm⁻¹": {"r²SCAN": 1037, "HSE06": 1054, "PBEsol": 983, "RPBE": 978}, "methods'_range_as_%_of_their_mean": 7.4}, {"r²SCAN_wavenumber_cm⁻¹": 513, "degeneracy": 1, "lies": "23% above the host's phonon bands", "shares_of_its_kinetic_energy": {"Si#3": 0.41, "O#2": 0.34, "Ge#4": 0.16, "P#1": 0.04}, "moves_for_a_longest_of_1": {"P#1": "-0.18 -0.11 -0.11", "O#2": "-0.28 0.67 0.69", "Si#3": "0.76 0.25 0.25", "Ge#4": "-0.07 -0.22 -0.23", "Si#5": "0.15 0.05 0.05", "Ge#9": "-0.04 0.03 -0.02", "Ge#10": "-0.04 -0.02 0.03", "Si#11": "-0.10 0.02 0.02"}, "changes_of_bonds_with_those_moves": {"O#2–Si#3": 0.49, "O#2–Ge#4": 1.17, "P#1–Si#5": 0.38, "P#1–Si#3": 0.17, "P#1–Si#6": -0.13, "P#1–Si#7": -0.13, "P#1–O#2": -1.12}, "direction_of_O#2's_move": "17° from a ⟨110⟩ direction", "isotopes_in_r²SCAN": [{"change": "¹⁸O in place of ¹⁶O at O#2", "wavenumber_cm⁻¹": 503, "shift_cm⁻¹": -9.9}, {"change": "³⁰Si in place of ²⁸Si at Si#3", "wavenumber_cm⁻¹": 506, "shift_cm⁻¹": -7.2}], "by_method_with_64_sites_and_one_k_point_cm⁻¹": {"r²SCAN": 508, "HSE06": 513, "PBEsol": 489, "RPBE": 488}, "methods'_range_as_%_of_their_mean": 4.9}, {"r²SCAN_wavenumber_cm⁻¹": 461, "degeneracy": 1, "lies": "11% above the host's phonon bands", "motion": "It mainly stretches Si#5–P#1.", "shares_of_its_kinetic_energy": {"P#1": 0.47, "Si#5": 0.32, "Si#3": 0.1, "Si#6": 0.03, "Si#7": 0.03}, "moves_for_a_longest_of_1": {"P#1": "-0.19 -0.69 -0.69", "O#2": "-0.01 -0.10 -0.10", "Si#3": "-0.37 0.23 0.23", "Ge#4": "0.01 0.05 0.05", "Si#5": "0.21 0.60 0.59", "Si#6": "0.09 0.14 0.17", "Si#7": "0.09 0.17 0.14", "Si#11": "0.04 -0.02 -0.02"}, "changes_of_bonds_with_those_moves": {"O#2–Ge#4": -0.21, "P#1–Si#5": 1.72, "P#1–Si#3": -1.15, "P#1–Si#6": -0.29, "P#1–Si#7": -0.29, "P#1–O#2": -0.83}, "direction_of_P#1's_move": "11° from a ⟨110⟩ direction", "isotopes_in_r²SCAN": [{"change": "³⁰Si in place of ²⁸Si at Si#5", "wavenumber_cm⁻¹": 456, "shift_cm⁻¹": -4.6}], "by_method_with_64_sites_and_one_k_point_cm⁻¹": {"r²SCAN": 457, "HSE06": 464, "PBEsol": 447, "RPBE": 456}, "methods'_range_as_%_of_their_mean": 3.9}, {"r²SCAN_wavenumber_cm⁻¹": 433, "degeneracy": 1, "lies": "4% above the host's phonon bands", "shares_of_its_kinetic_energy": {"P#1": 0.23, "Si#3": 0.15, "Si#11": 0.11, "Si#5": 0.1, "Si#6": 0.05, "Si#7": 0.05, "Ge#4": 0.04}, "moves_for_a_longest_of_1": {"P#1": "-0.99 0.13 0.11", "O#2": "0.07 -0.07 -0.08", "Si#3": "0.39 -0.55 -0.53", "Ge#4": "-0.15 0.15 0.15", "Si#5": "0.69 0.12 0.13", "Si#6": "0.49 -0.02 -0.12", "Si#7": "0.48 -0.12 -0.01", "Ge#8": "-0.07 0.00 0.04", "Ge#9": "-0.05 0.05 0.01", "Ge#10": "-0.05 0.01 0.05", "Si#11": "0.70 -0.13 -0.14", "Ge#12": "-0.07 0.05 0.00"}, "changes_of_bonds_with_those_moves": {"O#2–Si#3": -0.13, "O#2–Ge#4": -0.24, "P#1–Si#5": 0.99, "P#1–Si#3": 1.58, "P#1–Si#6": -0.8, "P#1–Si#7": -0.76, "P#1–O#2": 0.32}, "direction_of_P#1's_move": "10° from a ⟨100⟩ direction"}, {"r²SCAN_wavenumber_cm⁻¹": 430, "degeneracy": 1, "lies": "3% above the host's phonon bands", "shares_of_its_kinetic_energy": {"Si#3": 0.34, "P#1": 0.1, "Si#6": 0.06, "Si#7": 0.05, "Ge#9": 0.04, "Ge#10": 0.04}, "moves_for_a_longest_of_1": {"P#1": "0.00 0.36 -0.37", "O#2": "0.00 0.11 -0.11", "Si#3": "0.00 -0.70 0.71", "Ge#4": "0.01 0.07 -0.08", "Si#5": "0.00 -0.17 0.17", "Si#6": "-0.06 -0.16 0.37", "Si#7": "0.04 -0.36 0.14", "Ge#8": "0.02 0.01 -0.07", "Ge#9": "-0.04 0.15 -0.13", "Ge#10": "0.04 0.12 -0.15", "Si#11": "-0.03 -0.06 0.07", "Ge#12": "-0.01 0.07 -0.01"}, "changes_of_bonds_with_those_moves": {"P#1–Si#6": -0.69, "P#1–Si#7": 0.69}, "isotopes_in_r²SCAN": [{"change": "³⁰Si in place of ²⁸Si at Si#3", "wavenumber_cm⁻¹": 426, "shift_cm⁻¹": -3.9}]}, {"r²SCAN_wavenumber_cm⁻¹": 266, "degeneracy": 1, "lies": "in the gap between the host's phonon bands, from 244 to 345 cm⁻¹", "shares_of_its_kinetic_energy": {"P#1": 0.21, "Ge#10": 0.1, "Ge#9": 0.1, "Si#3": 0.08, "Si#5": 0.08, "Ge#4": 0.07, "Ge#12": 0.03, "Ge#8": 0.03}, "moves_for_a_longest_of_1": {"P#1": "-0.27 0.69 0.67", "O#2": "-0.39 0.00 0.03", "Si#3": "-0.55 0.27 0.27", "Ge#4": "-0.10 -0.26 -0.27", "Si#5": "0.42 0.36 0.36", "Si#6": "-0.07 0.13 0.06", "Si#7": "-0.07 0.07 0.12", "Ge#8": "-0.11 -0.15 0.13", "Ge#9": "0.29 -0.29 0.20", "Ge#10": "0.29 0.20 -0.29", "Si#11": "0.05 -0.03 -0.02", "Ge#12": "-0.11 0.14 -0.15"}, "changes_of_bonds_with_those_moves": {"O#2–Ge#4": 0.31, "P#1–Si#3": 0.29, "P#1–O#2": 0.93}, "direction_of_P#1's_move": "16° from a ⟨110⟩ direction"}, {"r²SCAN_wavenumber_cm⁻¹": 254, "degeneracy": 1, "lies": "in the gap between the host's phonon bands, from 244 to 345 cm⁻¹", "shares_of_its_kinetic_energy": {"P#1": 0.17, "Si#5": 0.08, "Ge#12": 0.08, "Ge#8": 0.07, "Ge#9": 0.04, "Ge#10": 0.04, "O#2": 0.03, "Si#6": 0.03}, "moves_for_a_longest_of_1": {"P#1": "0.93 0.22 0.31", "O#2": "0.53 -0.16 -0.16", "Si#3": "0.26 0.03 0.03", "Ge#4": "0.08 -0.04 -0.04", "Si#5": "0.52 0.35 0.35", "Si#6": "0.30 -0.14 0.24", "Si#7": "0.27 0.19 -0.10", "Ge#8": "-0.33 -0.21 0.16", "Ge#9": "-0.26 0.14 -0.08", "Ge#10": "-0.26 -0.09 0.12", "Ge#12": "-0.34 0.15 -0.22"}, "changes_of_bonds_with_those_moves": {"P#1–Si#5": -0.14, "P#1–Si#3": -0.14, "P#1–Si#6": 0.23, "P#1–Si#7": 0.2, "P#1–O#2": 0.58}, "isotopes_in_r²SCAN": [{"change": "¹⁸O in place of ¹⁶O at O#2", "wavenumber_cm⁻¹": 254, "shift_cm⁻¹": -0.3}]}], "light_atoms_in_r²SCAN": [{"atom": "O#2", "neighbours_Å": {"Si#3": 1.6, "Ge#4": 1.804}, "angle_between_them_°": 142, "principal_axes": [{"axis": "-0.64 -0.55 -0.54", "force_constant_eV/Å²": 49.3, "own_wavenumber_cm⁻¹": 916, "quartiles_cm⁻¹": [1030, 1030, 1030]}, {"axis": "-0.77 0.44 0.47", "force_constant_eV/Å²": 5.85, "own_wavenumber_cm⁻¹": 315, "quartiles_cm⁻¹": [190, 240, 400]}, {"axis": "0.02 -0.72 0.70", "force_constant_eV/Å²": 1.24, "own_wavenumber_cm⁻¹": 145, "quartiles_cm⁻¹": [50, 150, 160]}]}, {"atom": "P#1", "neighbours_Å": {"Si#5": 2.291, "Si#3": 2.321, "Si#6": 2.371, "Si#7": 2.371, "O#2": 2.782}, "principal_axes": [{"axis": "-0.26 -0.68 -0.68", "force_constant_eV/Å²": 15.7, "own_wavenumber_cm⁻¹": 371, "quartiles_cm⁻¹": [250, 410, 460]}, {"axis": "-0.97 0.20 0.17", "force_constant_eV/Å²": 12.2, "own_wavenumber_cm⁻¹": 328, "quartiles_cm⁻¹": [210, 270, 420]}, {"axis": "-0.02 -0.70 0.71", "force_constant_eV/Å²": 11.1, "own_wavenumber_cm⁻¹": 312, "quartiles_cm⁻¹": [220, 250, 400]}]}], "bonds_by_method_with_64_sites_and_one_k_point_Å": {"O#2–Si#3": {"r²SCAN": 1.599, "HSE06": 1.595, "PBEsol": 1.616, "RPBE": 1.619}, "mean from P#1 to Si#5, Si#3, Si#6 and Si#7": {"r²SCAN": 2.339, "HSE06": 2.336, "PBEsol": 2.338, "RPBE": 2.334}}, "host_crystal": {"primitive_cell_Å": ["2.7734 -2.7734 0.0000", "-2.7734 0.0000 -2.7734", "2.7734 2.7734 0.0000"], "supercell_matrices": {"64 sites": [[2, 4, 2], [2, 0, 2], [2, 0, -2]]}}, "run_times": ["r²SCAN relaxation, force constants and local modes, in VASP, in the small cell, on a 2×2×2 k-mesh (65 atoms): 10,581 s on 32 vCPUs (AMD EPYC).", "r²SCAN relaxation and displacements, in VASP, in the small cell (65 atoms): 1,609 s on 16 vCPUs (AMD EPYC).", "HSE06 relaxation and displacements, in VASP, in the small cell (65 atoms): 2,736 s on 32 vCPUs (Intel Xeon).", "PBEsol relaxation and displacements, in VASP, in the small cell (65 atoms): 784 s on 16 vCPUs (Intel Xeon).", "RPBE relaxation and displacements, in VASP, in the small cell (65 atoms): 588 s on 16 vCPUs (AMD EPYC).", "r²SCAN single point at another spin, in VASP, in the small cell (65 atoms): 252 s on 16 vCPUs (AMD EPYC)."]}